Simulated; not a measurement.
{"series": "Adsorption of the compounds SiX4 on bare GaN(10-10), beyond DFT", "what_changes": "the ligands", "about": "These values are gathered from the members' own records, and the series may have further members that aren't given here. A pair of members is compared in the methods that have both. The methods disagree on it if two put it in opposite orders, each by more than any stated margin, and it's otherwise too close to tell if one is within that margin. Signs are counted likewise. A percentage is null where the mean size is within the margin. Agreement between methods doesn't show that they're right.", "quantities": [{"quantity": "adsorption energy, in eV", "methods_and_checks": ["Plane-wave PAW DFT, with one adsorbate in a periodic slab's cell. A learned potential proposed the poses, r²SCAN+rVV10 relaxed the best, and the other functionals took its lowest structure, which they relaxed again on metals and left as it was elsewhere, so another form may be lower in them. Each value is for the lowest structure found in which the adsorbate stays whole, counted from the clean slab and the free adsorbate, and is negative for binding. A member that reacted in every start, or in effect in its lowest structure, is missing. Reactions weren't searched for and no barrier was calculated, so a member with no remark on a lower product may be only metastable too. Members can also differ in their cell, as each one's coverage shows, and unlike surfaces in their slab's thickness and in how fully they're ended. The methods beyond DFT are single points on r²SCAN+rVV10's structures. The RPA takes the whole slab and PBEsol's orbitals, and rSE adds renormalised single excitations. A CCSD(T)-corrected value is RPA+rSE's on the slab, or failing that r²SCAN+rVV10's, plus CCSD(T)'s difference from it on a capped cluster."], "members": [{"member": "SiH4", "note": "1.0 per nm²; H partly bonded to the surface's Ga at 1.94 Å; the search also met a lower product of a reaction, at -2.53 eV in r²SCAN+rVV10; in r²SCAN+rVV10 its class is unchecked against measurements; in RPA+rSE its class is unchecked against measurements", "RPA+rSE": -0.42, "RPA": -0.29, "r²SCAN+rVV10": -0.5, "rev-vdW-DF2": -0.43, "RPBE-D3": -0.42, "HSE06-D3": -0.58, "ωB97M-V": -0.49}, {"member": "SiCl4", "note": "1.0 per nm²; Cl partly bonded to the surface's Ga at 2.67 Å; the search also met a lower product of a reaction, at -3.01 eV in r²SCAN+rVV10; in r²SCAN+rVV10 its class is unchecked against measurements; in RPA+rSE its class is unchecked against measurements", "RPA+rSE": -0.58, "RPA": -0.45, "r²SCAN+rVV10": -0.65, "rev-vdW-DF2": -0.53, "RPBE-D3": -0.57, "HSE06-D3": -0.81, "ωB97M-V": -0.71}], "agreement": {"margin": 0.05, "all methods": {"on_each_member's_sign": {"agree": 2, "disagree": 0}, "on_each_pair's_order": {"agree": 1, "disagree": 0}}, "RPA against RPA+rSE": {"on_each_member's_sign": {"agree": 2, "disagree": 0}, "on_each_pair's_order": {"agree": 1, "disagree": 0}, "mean_difference": 0.13, "mean_absolute_difference_as_percent_of_the_mean_size": 26.0, "mean_absolute_difference_in_changes_between_members_as_percent_of_their_mean_size": 0.0}, "r²SCAN+rVV10 against RPA+rSE": {"on_each_member's_sign": {"agree": 2, "disagree": 0}, "on_each_pair's_order": {"agree": 1, "disagree": 0}, "mean_difference": -0.075, "mean_absolute_difference_as_percent_of_the_mean_size": 15.0, "mean_absolute_difference_in_changes_between_members_as_percent_of_their_mean_size": 6.2}, "rev-vdW-DF2 against RPA+rSE": {"on_each_member's_sign": {"agree": 2, "disagree": 0}, "on_each_pair's_order": {"agree": 1, "disagree": 0}, "mean_difference": 0.02, "mean_absolute_difference_as_percent_of_the_mean_size": 6.0, "mean_absolute_difference_in_changes_between_members_as_percent_of_their_mean_size": 37.5}, "RPBE-D3 against RPA+rSE": {"on_each_member's_sign": {"agree": 2, "disagree": 0}, "on_each_pair's_order": {"agree": 1, "disagree": 0}, "mean_difference": 0.005, "mean_absolute_difference_as_percent_of_the_mean_size": 1.0, "mean_absolute_difference_in_changes_between_members_as_percent_of_their_mean_size": 6.3}, "HSE06-D3 against RPA+rSE": {"on_each_member's_sign": {"agree": 2, "disagree": 0}, "on_each_pair's_order": {"agree": 1, "disagree": 0}, "mean_difference": -0.195, "mean_absolute_difference_as_percent_of_the_mean_size": 39.0, "mean_absolute_difference_in_changes_between_members_as_percent_of_their_mean_size": 43.8}, "ωB97M-V against RPA+rSE": {"on_each_member's_sign": {"agree": 2, "disagree": 0}, "on_each_pair's_order": {"agree": 1, "disagree": 0}, "mean_difference": -0.1, "mean_absolute_difference_as_percent_of_the_mean_size": 20.0, "mean_absolute_difference_in_changes_between_members_as_percent_of_their_mean_size": 37.5}}}]}